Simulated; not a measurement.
{"title": "Ordered monolayers of R–SO₃H (R = 1H,1H,2H,2H-perfluorodecyl) on bare Cu(111)", "method": "Plane-wave PAW DFT in VASP 6.6.1, at 0 K with no vibrations. rev-vdW-DF2 relaxed the structures, and r²SCAN+rVV10, optB88-vdW and BEEF-vdW are single points on those. The three vdW-DFs use VASP's recommended PAW datasets at 500 eV, and r²SCAN+rVV10 harder ones at 600 eV. The single points have real-space projectors, a dipole correction and on a metal a finer mesh of k-points than the relaxations. Smearing is Gaussian, of 0.15 eV on a metal and otherwise 0.03, and energies are extrapolated to none. At each density, rigid molecules with extended chains were packed from random starts, the learned potential PET-MAD-S with D3 relaxed and varied the best of those, and DFT relaxed the lowest few. The free molecule is the lowest of up to four conformers, with its chain extended.", "known_errors": "This kind of calculation missed our marks against measured monolayers, each of which was compared at its measured density, or else at the one with the lowest energy per molecule. For 33 layers the change of work function was off by 0.5 to 0.6 eV (69 to 87%, by the functional), mostly too negative, which is about as poor as guessing one value. Only 8 of those were measured from a clean face, and there rev-vdW-DF2 was off by 0.4 eV (56%). The tilts of 22 were off by 23° (109%), mostly too large. The thicknesses of 13 were off by 18%, and the densities of 18 by 19%, both mostly too small. The energies are unchecked. A second, harder search of 55 random layers found a packing over 0.1 eV lower for 3 of them, by up to 0.3 eV (16%). It moved their changes of work function, which depend strongly on the packing, by about 0.14 eV (12%) on average, and by up to 1.6 eV. Finer k-points moved 16 layers' energies by at most 0.02 eV (0.3% on average). The layer is a perfect crystal with at most three molecules in its cell, on a flat face. So small a cell can space the heads unevenly, which overstates a layer's crowding. A real layer has disordered chains, domains and pinholes, and may rebuild the face, as thiolates do on Cu, Ag and Au by binding adatoms. The search started from the stated form of the head, with acidic protons free to move, so another form may be lower. No barrier to forming the layer, or to its falling apart, was calculated. The energies leave out the entropy that a gas loses on binding, and any solvent, so they don't by themselves say which density forms. ", "face": {"name": "bare Cu(111)", "made": "The slab was cut from the bulk crystal, with 4 atomic layers. The lowest 2 are held at the bulk's places. It keeps the lattice constants of r²SCAN+rVV10, and was relaxed again in each layer's own cell."}, "molecule": {"formula": "C₁₀H₅F₁₇O₃S", "smiles": "OS(=O)(=O)CCC(F)(F)C(F)(F)C(F)(F)C(F)(F)C(F)(F)C(F)(F)C(F)(F)C(F)(F)F", "R": "1H,1H,2H,2H-perfluorodecyl"}, "equation": "R–SO₃H → RSO₃* + ½ H₂", "notation": "* marks what is on the face, and a negative energy is downhill from the clean face and the gas. A tilt is from the face's normal, and the thickness runs from the clean face's highest atom to each molecule's highest, both other than H, and is averaged over the cell's molecules. The change of work function is that of the vacuum level over the face, against that under the slab.", "layers": [{"molecules_per_nm²": 3.64, "area_per_molecule_Å²": 27.4, "molecules_in_the_cell": 2, "k_points": "4×8", "energy_of_the_equation_per_molecule_eV": {"rev-vdW-DF2": -1.7, "r²SCAN+rVV10": -2.22, "optB88-vdW": -2.35, "BEEF-vdW": -1.59}, "energy_per_area_in_rev-vdW-DF2_eV_per_nm²": -6.2, "change_of_work_function_eV": {"rev-vdW-DF2": 0.87, "r²SCAN+rVV10": 0.83, "optB88-vdW": 0.92, "BEEF-vdW": 1.05}, "work_function_of_the_clean_slab_eV": {"rev-vdW-DF2": 5.05, "r²SCAN+rVV10": 4.93, "optB88-vdW": 5.06, "BEEF-vdW": 4.97}, "tilt_of_each_tail_degrees": [29, 29], "thickness_Å": 15.1, "gauche_bonds_within_the_cell's_tails": 0, "each_molecule's_bonds_to_the_face_Å": ["O–Cu 2.02, O–Cu 2.11", "O–Cu 2.10, O–Cu 2.11, O–Cu 2.13"], "packings_relaxed_with_the_potential": 80, "DFT's_other_packings_above_it_eV_per_molecule": [0.0, 0.1]}, {"molecules_per_nm²": 3.04, "area_per_molecule_Å²": 32.9, "molecules_in_the_cell": 1, "k_points": "6×8", "energy_of_the_equation_per_molecule_eV": {"rev-vdW-DF2": -1.6, "r²SCAN+rVV10": -2.1, "optB88-vdW": -2.19, "BEEF-vdW": -1.53}, "energy_per_area_in_rev-vdW-DF2_eV_per_nm²": -4.9, "change_of_work_function_eV": {"rev-vdW-DF2": -0.01, "r²SCAN+rVV10": -0.06, "optB88-vdW": 0.01, "BEEF-vdW": 0.16}, "work_function_of_the_clean_slab_eV": {"rev-vdW-DF2": 5.06, "r²SCAN+rVV10": 4.94, "optB88-vdW": 5.06, "BEEF-vdW": 4.98}, "tilt_of_each_tail_degrees": [42], "thickness_Å": 13.9, "gauche_bonds_within_the_cell's_tails": 0, "each_molecule's_bonds_to_the_face_Å": ["O–Cu 2.08, O–Cu 2.12, O–Cu 2.35"], "packings_relaxed_with_the_potential": 80, "DFT's_other_packings_above_it_eV_per_molecule": [0.01, 0.11]}, {"molecules_per_nm²": 2.6, "area_per_molecule_Å²": 38.4, "molecules_in_the_cell": 1, "k_points": "7×7", "energy_of_the_equation_per_molecule_eV": {"rev-vdW-DF2": -1.53, "r²SCAN+rVV10": -1.95, "optB88-vdW": -2.04, "BEEF-vdW": -1.47}, "energy_per_area_in_rev-vdW-DF2_eV_per_nm²": -4.0, "change_of_work_function_eV": {"rev-vdW-DF2": -0.28, "r²SCAN+rVV10": -0.35, "optB88-vdW": -0.24, "BEEF-vdW": -0.12}, "work_function_of_the_clean_slab_eV": {"rev-vdW-DF2": 5.08, "r²SCAN+rVV10": 4.97, "optB88-vdW": 5.09, "BEEF-vdW": 4.99}, "tilt_of_each_tail_degrees": [49], "thickness_Å": 12.9, "gauche_bonds_within_the_cell's_tails": 0, "each_molecule's_bonds_to_the_face_Å": ["O–Cu 2.08, O–Cu 2.15, O–Cu 2.28"], "packings_relaxed_with_the_potential": 73, "DFT's_other_packings_above_it_eV_per_molecule": [0.03, 0.08]}], "between_the_densities": {"molecules_per_nm²_with_the_lowest_energy_per_molecule": {"rev-vdW-DF2": 3.64, "r²SCAN+rVV10": 3.64, "optB88-vdW": 3.64, "BEEF-vdW": 3.64}, "one_density_is_within_0.05_eV_of_the_lowest_in_every_method": true, "energy_of_each_added_molecule_eV": {"from 2.60 to 3.04 per nm²": {"rev-vdW-DF2": -2.0, "r²SCAN+rVV10": -3.0, "optB88-vdW": -3.0, "BEEF-vdW": -1.9}, "from 3.04 to 3.64 per nm²": {"rev-vdW-DF2": -2.2, "r²SCAN+rVV10": -2.8, "optB88-vdW": -3.2, "BEEF-vdW": -1.9}}, "note": "An added molecule's energy is a small difference between two layers, which magnifies their errors several times."}, "structure_of_one_layer": {"molecules_per_nm²": 3.04, "cell_Å": [[5.035, 4.36, 0.0], [-2.518, 4.36, 0.0], [0.0, 0.0, 42.0]], "atoms_Å": ["Cu 0.00 1.45 1.00 held", "Cu -1.26 5.09 3.06 held", "Cu -0.01 4.35 5.13", "Cu 1.27 3.65 7.15", "Cu 1.26 3.63 1.00 held", "Cu 2.52 2.91 3.06 held", "Cu 1.27 6.55 5.13", "Cu 2.51 5.81 7.16", "Cu 2.52 5.81 1.00 held", "Cu 3.78 5.09 3.06 held", "Cu 5.04 4.35 5.18", "Cu -1.23 3.61 7.23", "Cu -1.26 3.63 1.00 held", "Cu 0.00 2.91 3.06 held", "Cu 1.25 2.17 5.13", "Cu 0.02 5.81 7.16", "Cu 0.00 5.81 1.00 held", "Cu 1.26 5.09 3.06 held", "Cu 2.53 4.36 5.12", "Cu 3.74 3.63 7.27", "Cu 3.78 3.63 1.00 held", "Cu 2.52 7.27 3.06 held", "Cu 3.79 6.54 5.15", "Cu 0.04 1.47 7.24", "O 6.14 3.45 9.30", "S 5.13 4.40 9.83", "O 5.37 5.78 9.33", "O 3.75 3.93 9.61", "C 5.44 4.45 11.58", "C 6.85 4.98 11.84", "C 7.27 4.61 13.25", "F 6.28 4.94 14.14", "F 7.44 3.23 13.33", "C 8.60 5.28 13.73", "F 9.61 4.83 12.91", "F 8.47 6.63 13.54", "C 8.97 5.01 15.23", "F 7.96 5.48 16.01", "F 9.08 3.66 15.40", "C 10.30 5.68 15.72", "F 10.17 7.03 15.56", "F 11.33 5.24 14.94", "C 10.65 5.38 17.22", "F 10.81 4.03 17.34", "F 9.62 5.78 18.02", "C 11.97 6.06 17.74", "F 13.03 5.50 17.10", "F 11.93 7.40 17.45", "C 12.17 5.92 19.29", "F 11.92 4.63 19.68", "F 11.30 6.75 19.93", "C 13.61 6.29 19.79", "F 14.52 5.39 19.36", "F 13.96 7.51 19.36", "F 13.61 6.29 21.14", "H 4.66 5.09 12.03", "H 5.30 3.42 11.93", "H 7.58 4.53 11.14", "H 6.89 6.08 11.72"]}, "run_times": ["rev-vdW-DF2 relaxation of a molecule in VASP, with the learned potential PET-MAD-S choosing the steps, 3 runs (36 atoms): 554 to 1,291 s each on 32 vCPUs (AMD EPYC).", "single points of a molecule in VASP, in rev-vdW-DF2, optB88-vdW, BEEF-vdW (36 atoms): 1,272 s on 32 vCPUs (AMD EPYC).", "single points of a molecule in VASP, in r²SCAN+rVV10 (36 atoms): 409 s on 32 vCPUs (Intel Xeon).", "rev-vdW-DF2 relaxation of a molecule in VASP, with the learned potential PET-MAD-S choosing the steps (2 atoms): 160 s on 8 vCPUs (AMD EPYC).", "single points of a molecule in VASP, in rev-vdW-DF2, optB88-vdW, BEEF-vdW (2 atoms): 206 s on 8 vCPUs (AMD EPYC).", "single points of a molecule in VASP, in r²SCAN+rVV10 (2 atoms): 183 s on 8 vCPUs (AMD EPYC).", "search over packings with the learned potential PET-MAD-S and D3 (110 atoms): 642 s on 32 vCPUs (Intel Xeon).", "rev-vdW-DF2 relaxation in VASP, with the learned potential PET-MAD-S choosing the steps, 9 runs (59 to 110 atoms): 1,692 to 6,292 s each on 32 vCPUs (AMD EPYC).", "rev-vdW-DF2 relaxation in VASP, with the learned potential PET-MAD-S choosing the steps, 6 runs (24 to 40 atoms): 822 to 2,862 s each on 16 vCPUs (AMD EPYC).", "single points in VASP, in rev-vdW-DF2, optB88-vdW, BEEF-vdW, 3 runs (59 to 110 atoms): 2,228 to 6,119 s each on 32 vCPUs (AMD EPYC, Intel Xeon).", "single points in VASP, in r²SCAN+rVV10, 6 runs (24 to 110 atoms): 1,350 to 6,602 s each on 32 vCPUs (AMD EPYC, Intel Xeon).", "single points in VASP, in rev-vdW-DF2, with spin, 3 runs (59 to 110 atoms): 760 to 2,477 s each on 32 vCPUs (AMD EPYC).", "single points in VASP, in rev-vdW-DF2, optB88-vdW, BEEF-vdW, 3 runs (24 to 40 atoms): 1,524 to 4,590 s each on 16 vCPUs (AMD EPYC).", "search over packings with the learned potential PET-MAD-S and D3, 2 runs (59 to 63 atoms): 307 to 475 s each on 16 vCPUs (AMD EPYC)."]}